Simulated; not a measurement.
{"formula": "Fr2MnSe2", "space_group": "Ibam", "property": "effective masses", "method": {"name": "r²SCAN+rVV10 without spin–orbit coupling or phonons, as the bare bands' conductivity masses, averaged over each edge's carriers at 300 K", "program": "The DFT code and BoltzTraP2 26.3.1"}, "notes": ["A carrier's mass is the harmonic mean over directions.", "The distance to the next band is the least at one k-point, among the states within 0.1 eV of the edge.", "Spin–orbit coupling on its heavy atoms can change the masses markedly.", "The moments are held in their order, which a real crystal may have lost at 300 K. Another order, even of nearly the same energy, can halve or double a heavy mass.", "The remaining notes are on the crystal's structure and ground state.", "Nearly all the compounds of Fr from which the hull is built are copies of like elements' compounds, so a missing competing phase is likelier than usual.", "Without a U, the gap in r²SCAN+rVV10 of a compound with moments on an open d shell can be several times too narrow.", "r²SCAN+rVV10 can choose the wrong magnetic order, or give one to a crystal that really has none."], "caution": "Some of these results are doubtful; see the notes after them.", "values": {"electron_mass_mₑ": 0.27, "electron_masses_by_direction_mₑ": {"along a": 0.26, "along b": 0.28, "along c": 0.28}, "electron_density_of_states_mass_mₑ": 0.26, "effective_density_of_conduction_states_at_300_K_per_cm3": 3.4e+18, "distance_to_the_next_conduction_band_of_its_spin_eV": 0.49, "hole_mass_mₑ": 6.2, "hole_masses_by_direction_mₑ": {"along c": 2.9, "along a": 8.7, "along b": 36}, "hole_density_of_states_mass_mₑ": 8.7, "effective_density_of_valence_states_at_300_K_per_cm3": 6.5e+20, "distance_to_the_next_valence_band_of_its_spin_eV": 0.0}, "structure": {"cell": {"a": 7.63, "b": 14.608, "c": 6.661}, "sites": [["Fr", "8j", 0.1627, 0.3496, 0], ["Mn", "4a", 0, 0, 0.25], ["Se", "8j", 0.1767, 0.0949, 0]], "relaxed_in": "r²SCAN+rVV10", "starting_structure": "a guess, made by putting other elements into another crystal's structure, with its cell estimated from like compounds, by learned potentials and a fit to DFT's volumes"}, "ground_state": {"method": "r²SCAN+rVV10", "program": "dft", "energy_above_hull_meV_per_atom": 0, "magnetic_order": "antiferromagnetic"}, "notes_on_the_results": {"notes": ["Two bands of one spin meet at the valence top, to within 5 meV.", "The magnetic cell is twice as large as the crystal's primitive cell. That folds the bands, so the next band can be the same one, brought from another wavevector."], "on_the_method": {"known_error": "We have no test on magnets or on bands as narrow as its holes', whose masses depend strongly on the functional, and whose real carriers often hop as small polarons."}}, "run_times": {"this_property": ["r²SCAN+rVV10 single point with band energies, 7 runs (20 atoms, 60 k-points, spin-polarised): from 87 s (bands at 1 k-point) to 12 min (bands at 145 k-points) on 16 vCPUs (Intel Xeon), summing to 47 min.", "BoltzTraP2, band interpolation and Boltzmann transport (20 atoms, 14 bands, 271 irreducible k-points): 6 s on 4 vCPUs (AMD EPYC).", "Together these used 13 vCPU-hours."]}}